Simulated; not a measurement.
{"material": "Fm-3m GeTe(111) on P-3m1 AgBiS₂(0001)", "family": "junctions of semiconductors and insulators", "design": {"substrate": "AgBiS2", "film": "GeTe Fm-3m", "fit": 1}, "method": "Our DFT code. r²SCAN+rVV10 with PAW at 480 eV and a dipole correction, on two stoichiometric slabs that meet at one interface, in vacuum. A metal's slab is about 12 Å thick, and another's about 18 to 22 Å, or less in the densest crystals. The learned potential PET-MAD, with D3, thins the strained film, relaxes each slab's far face, and searches the placings of a few stored endings. It moves a magnetic metal, and some other magnets, only as a whole, and those thin as a usual metal does. For up to three pairs of endings, DFT then relaxes up to 6 Å on each side of the interface, with the rest of the film rigid, and the same atoms of each slab alone. The values are those of the pair with the highest work of separation less the cost of its two cuts, which is the potential's less what the bare slabs gain in DFT. Band edges are the unstrained bulk crystals' in HSE06, plus spin–orbit shifts from r²SCAN in VASP where an element is as heavy as Cu (in a magnet, only with Se, Br, Te or I). They are lined up by the atoms' potentials in each slab's middle, and followed to the interface along any field there. Where a metal's carriers enter r²SCAN's own bands, they are read just behind the relaxed atoms. The crystals were relaxed once beforehand in VASP's r²SCAN+rVV10, and PET-MAD ranked their faces.", "check_against_measurements": {"summary": "The valence offsets were compared with published measurements on 103 pairs, whatever face was measured, and the conduction offsets on 40, many of them derived from measured gaps. They were 0.91 and 0.93 eV off (root mean square). Half of the valence offsets were within 0.38 eV, but 19 missed by over 1 eV, and the worst by 3.9 eV. Sorted afterwards, those with a face that is said to be made neutral by a partly filled plane, or with a warning of a field, did no better than predicting no change, and those with a gap of over 6 eV were about 1.2 eV off. The work and the dipole are unchecked. About a fifth of the library was added after this comparison: most of its magnets, ordered alloys and semimetals, every crystal of over 24 atoms, and those with Pr, Nd or a noble gas.", "properties": {"valence offset": {"bar": "missed, with a mean error in a change of 0.92 eV, against a bar of 0.35 and 1.76 for predicting no change", "least_change_taken_as_resolved": "0.95 eV"}, "conduction offset": {"bar": "missed, with a mean error in a change of 0.70 eV, against a bar of 0.35 and 1.42 for predicting no change", "least_change_taken_as_resolved": "0.95 eV"}}}, "known_limit": "Our DFT code often warns that a k-mesh, which is shifted off Γ, lacks the crystal's symmetry. For 107 bulk crystals with that warning, the HSE06 gaps were within 0.1 eV of VASP's. Its effect on the slabs is untested.", "no_result": "The band edges of bulk AgBiS₂ couldn't be calculated, so no DFT was run on the interface. The electrons did not reach self-consistency.", "run_times": ["structure search with the learned potential PET-MAD and D3 (76 atoms): 118 s on 16 vCPUs (AMD EPYC).", "r²SCAN+rVV10 potentials and edges of a bulk crystal in our DFT code, 2 runs (2 to 12 atoms): 3 to 5 s each on 16 vCPUs (AMD EPYC).", "HSE06 band edges of a bulk crystal in our DFT code, 2 runs (2 to 12 atoms): 5 to 21 s each on 16 vCPUs (AMD EPYC, Intel Xeon)."]}